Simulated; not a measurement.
{"material": "Pnma SrZrO₃(010) on P2₁/c As₂Se₃(010)", "family": "junctions of semiconductors and insulators", "design": {"substrate": "As2Se3", "film": "SrZrO3", "fit": 1}, "method": "One abrupt interface between two stoichiometric slabs in vacuum, at 0 K, with the film strained to the substrate. Indices are on the axes of each space group's standard setting. Each crystal was relaxed beforehand in r²SCAN+rVV10 in VASP. The learned potential PET-MAD ranked its faces and endings, and with D3 chose the arrangement, and but for magnetic metals and some other magnets set the film's thinning and inner displacements and each slab's far face, which DFT holds as they are. r²SCAN+rVV10 in our DFT code (PAW, 480 eV, dipole correction) relaxed up to 6 Å on each side of the interface, and the same atoms of each slab alone, for up to three pairs of endings. The values are those of the pair with the highest work of separation less the cost of its two cuts, which is the potential's less what the bare slabs gain in DFT. Band edges are those of the unstrained bulk crystals in HSE06, plus any spin–orbit shift from r²SCAN in VASP, lined up by the atoms' potentials in each slab's middle, and followed to the interface along any field there.", "check_against_measurements": {"summary": "The valence offsets were compared with published measurements on 103 pairs, whatever face was measured, and the conduction offsets on 40, many of them derived from measured gaps. They were 0.91 and 0.93 eV off (root mean square). Half of the valence offsets were within 0.38 eV, but 19 missed by over 1 eV, and the worst by 3.9 eV. Sorted afterwards, those with a face that is said to be made neutral by a partly filled plane, or with a warning of a field, did no better than predicting no change, and those with a gap of over 6 eV were about 1.2 eV off. The work and the dipole are unchecked. About a fifth of the library was added after this comparison: most of its magnets, ordered alloys and semimetals, every crystal of over 24 atoms, and those with Pr, Nd or a noble gas.", "properties": {"valence offset": {"bar": "missed, with a mean error in a change of 0.92 eV, against a bar of 0.35 and 1.76 for predicting no change", "least_change_taken_as_resolved": "0.95 eV"}, "conduction offset": {"bar": "missed, with a mean error in a change of 0.70 eV, against a bar of 0.35 and 1.42 for predicting no change", "least_change_taken_as_resolved": "0.95 eV"}}}, "warnings": ["Nothing tests how far the two crystals would react in time, or whether this interface could be grown. Other faces, endings or oxygen contents can give very different values."], "substrate": {"formula": "As2Se3", "space_group": "P2_1/c", "lattice_lengths_A": [4.306, 9.982, 12.828], "face": "(010)", "cells_in_the_ending": 1, "outer_planes_before_relaxing": "Se₂, As₂Se at 1.0 Å, As₂Se at 2.2 Å, Se₂ at 3.0 Å", "on_the_relaxed_bare_face": "each element's outermost atom lies at a depth of 0.0 Å for Se and 0.8 Å for As", "hse06_gap_eV": 1.96, "r2scan_rvv10_gap_without_spin_orbit_coupling_eV": 1.47, "spin_orbit_coupling_included": true, "bare_ionisation_energy_eV": 5.66, "bare_electron_affinity_eV": 3.69}, "film": {"formula": "SrZrO3", "space_group": "Pnma", "lattice_lengths_A": [5.826, 8.203, 5.782], "face": "(010)", "cells_in_the_ending": 1, "outer_planes_before_relaxing": "Sr₂O₂, O₂ at 1.7 Å, Zr₂ at 2.1 Å, O₂ at 2.4 Å", "on_the_relaxed_bare_face": "each element's outermost atom lies at a depth of 0.0 Å for O, 0.2 Å for Sr and 2.0 Å for Zr", "note": "The lattice lengths are the unstrained crystal's, and the bare levels the strained film's.", "hse06_gap_eV": 5.3, "r2scan_rvv10_gap_without_spin_orbit_coupling_eV": 4.28, "spin_orbit_coupling_included": true, "bare_ionisation_energy_eV": 5.43, "bare_electron_affinity_eV": 0.13}, "fit": "3 cells of SrZrO₃(010) on 2 of As₂Se₃(010), with [101] along [100], in 104.4 Å² and 250 atoms; the film is strained by +4.9% and −1.5% in the plane and −1.0% along its normal", "values": {"valence_offset_eV": -0.9, "conduction_offset_eV": 2.44, "work_of_separation_J_per_m2": 0.53, "shortest_distance_across_A": 2.67, "interface_dipole_eV": -1.13, "alignment": "straddling (type I), with the lower conduction edge in As₂Se₃ and the higher valence edge in As₂Se₃"}, "standard_errors": {}, "definitions": {"valence_offset_eV": "The film's valence edge less the substrate's.", "conduction_offset_eV": "The film's conduction edge less the substrate's.", "work_of_separation_J_per_m2": "The energy to part the interface into two relaxed slabs, with the film still strained.", "shortest_distance_across_A": "The shortest distance between an atom of the substrate and one of the film.", "interface_dipole_eV": "How far joining raises the film's levels against the substrate's, from where a common vacuum level puts them."}, "search": ["the learned potential PET-MAD, with D3's dispersion, relaxed 32 placings of 2 pairs of endings, and has a work of separation of 0.68 J/m² for this one", "As₂Se₃ ends, before relaxing and in one cell of its face, in Se₂, As₂Se at 1.0 Å, As₂Se at 2.2 Å, Se₂ at 3.0 Å", "SrZrO₃ ends, before relaxing and in one cell of its face, in Sr₂O₂, O₂ at 1.7 Å, Zr₂ at 2.1 Å, O₂ at 2.4 Å"], "other_endings": ["in the same DFT with SrZrO₃ ending in O₂, Zr₂ at 0.3 Å, O₂ at 0.6 Å, Sr₂O₂ at 2.4 Å, which ranks 0.04 J/m² behind: valence offset −1.24 eV, conduction offset +2.10 eV, dipole +0.11 eV and work of separation 0.49 J/m², with a bare ionisation energy of 7.01 eV for SrZrO₃ and O–Se nearest across (its joined cell's furthest atom, of O, moved 0.50 Å)"], "bonding": "shortest distance across 2.67 Å (O–Se, the film's atom first); contacts within 1.17 times their covalent radii and 0.7 Å of both atoms' shortest: Sr–Se 5.7 per nm² at 3.12–3.62 Å, Sr–As 1.9 per nm² at 3.48–3.50 Å", "structure": {"cell_A": [[-8.613, 0.0, 0.0], [-4.197, -12.122, 0.0], [0.0, 0.0, 57.6]], "symbols": "Se Se As As Se Se As As Se Se Se Se As As Se Se As As Se Se Se Se As As Se Se As As Se Se Se Se As As Se Se As As Se Se Se Se As As Se Se As As Se Se Se Se As As Se Se As As Se Se Se Se As As Se Se As As Se Se Se Se As As Se Se As As Se Se Se Se As As Se Se As As Se Se Se Se As As Se Se As As Se Se O O Zr Zr O O Sr Sr O O O O Zr Zr O O Sr Sr O O O O Zr Zr O O Sr Sr O O O O Zr Zr O O Sr Sr O O O O Zr Zr O O Sr Sr O O O O Zr Zr O O Sr Sr O O O O Zr Zr O O Sr Sr O O O O Zr Zr O O Sr Sr O O O O Zr Zr O O Sr Sr O O O O Zr Zr O O Sr Sr O O O O Zr Zr O O Sr Sr O O O O Zr Zr O O Sr Sr O O O O Zr Zr O O Sr Sr O O O O Zr Zr O O Sr Sr O O O O Zr Zr O O Sr Sr O O", "substrate_atoms": 100, "positions_from_the_learned_potential_A": [[-6.19, -1.75, 6.8], [-6.12, -7.16, 6.96], [-4.65, -0.07, 7.65], [-4.56, -8.83, 7.79], [-8.17, -4.48, 7.85], [-5.97, -10.55, 8.79], [-6.76, -2.78, 8.89], [-6.76, -6.1, 9.0], [-8.33, -1.12, 9.71], [-8.29, -7.8, 9.89], [-4.38, -4.2, 11.79], [-4.33, -10.94, 12.07], [-5.89, -5.93, 12.63], [-5.9, -9.26, 12.85], [-6.7, -1.47, 12.9], [-4.49, -7.53, 13.86], [-8.1, -3.2, 13.91], [-7.99, -11.99, 14.12], [-6.53, -4.88, 14.69], [-6.48, -10.26, 14.97], [-6.33, -1.86, 16.78], [-6.28, -7.25, 17.06], [-4.82, -0.13, 17.63], [-4.71, -8.92, 17.84], [-8.32, -4.59, 17.89], [-6.11, -10.65, 18.85], [-6.91, -2.86, 18.9], [-6.92, -6.2, 19.12], [-8.48, -1.18, 19.68], [-8.43, -7.92, 19.96], [-4.38, -4.2, 21.77], [-4.33, -10.94, 22.05], [-5.89, -5.93, 22.62], [-5.9, -9.26, 22.83], [-6.7, -1.47, 22.88], [-4.49, -7.53, 23.84], [-8.1, -3.2, 23.89], [-7.99, -11.99, 24.11], [-6.53, -4.88, 24.67], [-6.48, -10.26, 24.95], [-6.12, -1.91, 27.0], [-6.09, -7.12, 27.02], [-4.6, -0.12, 27.63], [-4.53, -8.88, 27.58], [-8.16, -4.51, 28.22], [-5.89, -10.57, 28.76], [-6.76, -2.78, 29.15], [-6.64, -6.18, 29.17], [-8.3, -1.04, 29.81], [-8.09, -7.97, 29.88], [-1.88, -1.75, 6.8], [-10.43, -7.16, 6.96], [-0.34, -0.07, 7.65], [-8.87, -8.83, 7.79], [-3.87, -4.48, 7.85], [-10.28, -10.55, 8.79], [-2.45, -2.78, 8.89], [-2.45, -6.1, 9.0], [-4.03, -1.12, 9.71], [-3.98, -7.8, 9.89], [-8.69, -4.2, 11.79], [-8.63, -10.94, 12.07], [-10.19, -5.93, 12.63], [-10.2, -9.26, 12.85], [-2.39, -1.47, 12.9], [-8.8, -7.53, 13.86], [-3.8, -3.2, 13.91], [-12.29, -11.99, 14.12], [-2.23, -4.88, 14.69], [-10.78, -10.26, 14.97], [-2.02, -1.86, 16.78], [-10.58, -7.25, 17.06], [-0.52, -0.13, 17.63], [-9.01, -8.92, 17.84], [-4.01, -4.59, 17.89], [-10.42, -10.65, 18.85], [-2.61, -2.86, 18.9], [-2.62, -6.2, 19.12], [-4.18, -1.18, 19.68], [-4.12, -7.92, 19.96], [-8.69, -4.2, 21.77], [-8.63, -10.94, 22.05], [-10.19, -5.93, 22.62], [-10.2, -9.26, 22.83], [-2.39, -1.47, 22.88], [-8.8, -7.53, 23.84], [-3.8, -3.2, 23.89], [-12.29, -11.99, 24.11], [-2.23, -4.88, 24.67], [-10.78, -10.26, 24.95], [-1.77, -1.88, 26.93], [-10.26, -7.1, 27.08], [-0.27, -0.1, 27.65], [-8.77, -8.89, 27.75], [-3.87, -4.5, 28.11], [-10.2, -10.59, 28.79], [-2.43, -2.78, 29.06], [-2.43, -6.18, 29.16], [-3.9, -1.03, 29.76], [-3.87, -8.01, 29.71], [-7.66, -4.17, 50.8], [-1.26, -2.17, 50.18], [-7.83, -2.22, 50.23], [-3.47, -2.07, 50.23], [-7.76, -0.13, 50.07], [-5.56, -2.11, 50.02], [-5.58, -4.12, 48.47], [-5.71, -0.13, 48.4], [-7.84, -2.64, 48.31], [-3.29, -1.72, 48.3], [-5.61, -1.92, 46.48], [-8.01, -0.15, 46.75], [-3.43, -2.18, 46.27], [-7.69, -2.18, 46.27], [-1.3, -2.42, 46.02], [-7.46, -4.18, 45.91], [-1.23, -0.29, 44.26], [-9.74, -4.3, 44.27], [-7.56, -1.73, 44.26], [-3.84, -2.45, 44.26], [-7.46, -4.18, 42.62], [-1.3, -2.42, 42.5], [-7.76, -2.16, 42.23], [-3.46, -2.16, 42.23], [-8.06, -0.14, 41.85], [-5.61, -1.91, 41.96], [-5.68, -4.04, 40.2], [-5.78, -0.03, 40.2], [-7.96, -2.6, 40.2], [-3.07, -1.88, 40.2], [-5.61, -1.91, 38.44], [-8.06, -0.14, 38.56], [-3.45, -2.16, 38.17], [-7.76, -2.16, 38.17], [-1.3, -2.42, 37.9], [-7.46, -4.18, 37.79], [-1.23, -0.32, 36.13], [-9.75, -4.3, 36.15], [-7.55, -1.73, 36.16], [-3.8, -2.42, 36.16], [-7.36, -4.18, 34.48], [-1.24, -2.52, 34.38], [-7.77, -2.15, 34.07], [-3.48, -2.15, 34.05], [-8.19, -0.15, 33.74], [-5.57, -1.79, 33.81], [-5.77, -4.1, 32.23], [-10.07, -11.95, 32.13], [-7.81, -2.67, 32.11], [-2.89, -2.09, 32.12], [-3.31, -8.21, 50.8], [-5.53, -6.21, 50.18], [-3.49, -6.26, 50.23], [-7.74, -6.11, 50.23], [-3.42, -4.17, 50.07], [-9.83, -6.16, 50.02], [-9.85, -8.17, 48.47], [-9.98, -4.17, 48.4], [-3.5, -6.68, 48.31], [-7.56, -5.76, 48.3], [-9.88, -5.96, 46.48], [-3.66, -4.19, 46.75], [-7.7, -6.22, 46.27], [-3.35, -6.22, 46.27], [-5.57, -6.46, 46.02], [-3.12, -8.22, 45.91], [-5.5, -4.34, 44.26], [-5.4, -8.34, 44.27], [-3.22, -5.77, 44.26], [-8.11, -6.49, 44.26], [-3.12, -8.22, 42.62], [-5.57, -6.46, 42.5], [-3.42, -6.21, 42.23], [-7.73, -6.2, 42.23], [-3.72, -4.19, 41.85], [-9.88, -5.95, 41.96], [-9.95, -8.08, 40.2], [-1.44, -4.07, 40.2], [-3.62, -6.64, 40.2], [-7.34, -5.92, 40.2], [-9.88, -5.95, 38.44], [-3.72, -4.19, 38.56], [-7.72, -6.21, 38.17], [-3.42, -6.2, 38.17], [-5.57, -6.46, 37.9], [-3.12, -8.22, 37.79], [-5.48, -4.32, 36.14], [-5.44, -8.36, 36.16], [-3.21, -5.75, 36.19], [-8.11, -6.48, 36.17], [-3.07, -8.22, 34.49], [-5.57, -6.54, 34.4], [-3.46, -6.17, 34.1], [-7.77, -6.18, 34.08], [-3.9, -4.18, 33.86], [-9.88, -5.86, 33.84], [-10.17, -8.13, 32.29], [-9.88, -3.96, 32.16], [-3.6, -6.57, 32.14], [-7.27, -5.99, 32.13], [-3.39, -0.13, 50.8], [-9.8, -10.25, 50.18], [-7.76, -10.3, 50.23], [-12.01, -10.15, 50.23], [-7.69, -8.21, 50.07], [-5.48, -10.2, 50.02], [-1.31, -0.08, 48.47], [-5.64, -8.21, 48.4], [-7.77, -10.72, 48.31], [-11.83, -9.81, 48.3], [-5.53, -10.0, 46.48], [-7.93, -8.23, 46.75], [-11.97, -10.26, 46.27], [-7.62, -10.26, 46.27], [-9.84, -10.5, 46.02], [-3.19, -0.14, 45.91], [-9.77, -8.38, 44.26], [-5.47, -0.26, 44.27], [-7.49, -9.81, 44.26], [-3.77, -10.53, 44.26], [-3.19, -0.14, 42.62], [-9.84, -10.5, 42.5], [-7.69, -10.25, 42.23], [-12.0, -10.25, 42.23], [-7.99, -8.23, 41.85], [-5.54, -9.99, 41.96], [-5.61, -12.12, 40.2], [-5.71, -8.11, 40.2], [-7.89, -10.68, 40.2], [-11.61, -9.96, 40.2], [-5.54, -9.99, 38.44], [-7.99, -8.23, 38.56], [-11.99, -10.25, 38.17], [-7.69, -10.25, 38.17], [-9.84, -10.5, 37.9], [-3.19, -0.14, 37.79], [-9.77, -8.38, 36.15], [-5.47, -0.28, 36.14], [-7.52, -9.8, 36.18], [-3.79, -10.53, 36.18], [-3.09, -0.15, 34.47], [-9.86, -10.55, 34.42], [-7.78, -10.25, 34.08], [-12.09, -10.24, 34.09], [-8.09, -8.22, 33.77], [-5.57, -9.92, 33.85], [-5.85, -12.08, 32.18], [-5.7, -7.98, 32.27], [-7.94, -10.72, 32.17], [-11.6, -10.03, 32.18]], "relaxed_positions_A": [[-6.19, -1.75, 6.8], [-6.12, -7.16, 6.96], [-4.65, -0.07, 7.65], [-4.56, -8.83, 7.79], [-8.17, -4.48, 7.85], [-5.97, -10.55, 8.79], [-6.76, -2.78, 8.89], [-6.76, -6.1, 9.0], [-8.33, -1.12, 9.71], [-8.29, -7.8, 9.89], [-4.38, -4.2, 11.79], [-4.33, -10.94, 12.07], [-5.89, -5.93, 12.63], [-5.9, -9.26, 12.85], [-6.7, -1.47, 12.9], [-4.49, -7.53, 13.86], [-8.1, -3.2, 13.91], [-7.99, -11.99, 14.12], [-6.53, -4.88, 14.69], [-6.48, -10.26, 14.97], [-6.33, -1.86, 16.78], [-6.28, -7.25, 17.06], [-4.82, -0.13, 17.63], [-4.71, -8.92, 17.84], [-8.32, -4.59, 17.89], [-6.11, -10.65, 18.85], [-6.91, -2.86, 18.9], [-6.92, -6.2, 19.12], [-8.48, -1.18, 19.68], [-8.43, -7.92, 19.96], [-4.38, -4.2, 21.77], [-4.33, -10.94, 22.05], [-5.89, -5.93, 22.62], [-5.9, -9.26, 22.83], [-6.7, -1.47, 22.88], [-4.49, -7.53, 23.84], [-8.1, -3.2, 23.89], [-7.99, -11.99, 24.11], [-6.53, -4.88, 24.67], [-6.48, -10.26, 24.95], [-6.15, -1.93, 27.01], [-6.12, -7.14, 27.07], [-4.62, -0.15, 27.64], [-4.54, -8.88, 27.59], [-8.16, -4.54, 28.19], [-5.88, -10.59, 28.76], [-6.79, -2.81, 29.18], [-6.69, -6.2, 29.25], [-8.31, -1.07, 29.83], [-8.12, -8.0, 29.91], [-1.88, -1.75, 6.8], [-10.43, -7.16, 6.96], [-0.34, -0.07, 7.65], [-8.87, -8.83, 7.79], [-3.87, -4.48, 7.85], [-10.28, -10.55, 8.79], [-2.45, -2.78, 8.89], [-2.45, -6.1, 9.0], [-4.03, -1.12, 9.71], [-3.98, -7.8, 9.89], [-8.69, -4.2, 11.79], [-8.63, -10.94, 12.07], [-10.19, -5.93, 12.63], [-10.2, -9.26, 12.85], [-2.39, -1.47, 12.9], [-8.8, -7.53, 13.86], [-3.8, -3.2, 13.91], [-12.29, -11.99, 14.12], [-2.23, -4.88, 14.69], [-10.78, -10.26, 14.97], [-2.02, -1.86, 16.78], [-10.58, -7.25, 17.06], [-0.52, -0.13, 17.63], [-9.01, -8.92, 17.84], [-4.01, -4.59, 17.89], [-10.42, -10.65, 18.85], [-2.61, -2.86, 18.9], [-2.62, -6.2, 19.12], [-4.18, -1.18, 19.68], [-4.12, -7.92, 19.96], [-8.69, -4.2, 21.77], [-8.63, -10.94, 22.05], [-10.19, -5.93, 22.62], [-10.2, -9.26, 22.83], [-2.39, -1.47, 22.88], [-8.8, -7.53, 23.84], [-3.8, -3.2, 23.89], [-12.29, -11.99, 24.11], [-2.23, -4.88, 24.67], [-10.78, -10.26, 24.95], [-1.78, -1.91, 26.95], [-10.3, -7.12, 27.12], [-0.26, -0.13, 27.66], [-8.78, -8.89, 27.76], [-3.88, -4.53, 28.11], [-10.21, -10.61, 28.79], [-2.45, -2.8, 29.1], [-2.48, -6.2, 29.22], [-3.9, -1.03, 29.79], [-3.89, -8.05, 29.76], [-7.67, -4.19, 50.76], [-1.27, -2.19, 50.14], [-7.84, -2.25, 50.2], [-3.48, -2.1, 50.19], [-7.77, -0.15, 50.03], [-5.57, -2.14, 49.99], [-5.59, -4.15, 48.43], [-5.72, -0.16, 48.37], [-7.85, -2.66, 48.28], [-3.3, -1.75, 48.27], [-5.62, -1.94, 46.45], [-8.02, -0.17, 46.71], [-3.44, -2.21, 46.24], [-7.7, -2.2, 46.24], [-1.31, -2.44, 45.99], [-7.47, -4.21, 45.87], [-1.24, -0.32, 44.23], [-9.75, -4.32, 44.23], [-7.58, -1.75, 44.23], [-3.85, -2.47, 44.23], [-7.47, -4.21, 42.58], [-1.31, -2.44, 42.47], [-7.77, -2.19, 42.2], [-3.47, -2.19, 42.2], [-8.07, -0.17, 41.81], [-5.62, -1.93, 41.93], [-5.69, -4.06, 40.17], [-5.79, -0.05, 40.17], [-7.97, -2.62, 40.17], [-3.09, -1.9, 40.17], [-5.62, -1.93, 38.41], [-8.07, -0.17, 38.52], [-3.46, -2.19, 38.14], [-7.77, -2.19, 38.14], [-1.31, -2.44, 37.87], [-7.47, -4.21, 37.75], [-1.24, -0.34, 36.13], [-9.77, -4.32, 36.13], [-7.55, -1.77, 36.1], [-3.8, -2.45, 36.1], [-7.35, -4.2, 34.38], [-1.24, -2.53, 34.31], [-7.77, -2.16, 34.04], [-3.5, -2.17, 34.02], [-8.17, -0.17, 33.69], [-5.58, -1.82, 33.78], [-5.79, -4.13, 32.24], [-10.08, -11.96, 32.15], [-7.81, -2.65, 32.03], [-2.93, -2.08, 32.05], [-3.32, -8.23, 50.76], [-5.54, -6.23, 50.14], [-3.5, -6.29, 50.2], [-7.75, -6.14, 50.19], [-3.43, -4.19, 50.03], [-9.84, -6.18, 49.99], [-9.86, -8.19, 48.43], [-9.99, -4.2, 48.37], [-3.51, -6.71, 48.28], [-7.57, -5.79, 48.27], [-9.89, -5.98, 46.45], [-3.67, -4.21, 46.71], [-7.71, -6.25, 46.24], [-3.36, -6.24, 46.24], [-5.58, -6.49, 45.99], [-3.13, -8.25, 45.87], [-5.51, -4.36, 44.23], [-5.41, -8.36, 44.23], [-3.23, -5.79, 44.23], [-8.12, -6.51, 44.23], [-3.13, -8.25, 42.58], [-5.58, -6.49, 42.47], [-3.43, -6.23, 42.2], [-7.74, -6.23, 42.2], [-3.73, -4.21, 41.81], [-9.89, -5.97, 41.93], [-9.96, -8.1, 40.17], [-1.45, -4.09, 40.17], [-3.63, -6.66, 40.17], [-7.36, -5.94, 40.17], [-9.89, -5.97, 38.41], [-3.73, -4.21, 38.52], [-7.73, -6.23, 38.14], [-3.43, -6.23, 38.14], [-5.58, -6.49, 37.87], [-3.13, -8.25, 37.75], [-5.5, -4.35, 36.13], [-5.45, -8.38, 36.15], [-3.22, -5.78, 36.13], [-8.09, -6.5, 36.11], [-3.08, -8.24, 34.45], [-5.56, -6.53, 34.34], [-3.46, -6.2, 34.08], [-7.79, -6.21, 34.05], [-3.83, -4.2, 33.77], [-9.88, -5.9, 33.83], [-10.16, -8.17, 32.32], [-9.91, -3.98, 32.19], [-3.58, -6.61, 32.09], [-7.31, -6.02, 32.05], [-3.4, -0.15, 50.76], [-9.81, -10.27, 50.14], [-7.77, -10.33, 50.2], [-12.02, -10.18, 50.19], [-7.7, -8.24, 50.03], [-5.49, -10.22, 49.99], [-1.32, -0.11, 48.43], [-5.65, -8.24, 48.37], [-7.78, -10.75, 48.28], [-11.84, -9.83, 48.27], [-5.54, -10.02, 46.45], [-7.94, -8.25, 46.71], [-11.98, -10.29, 46.24], [-7.63, -10.28, 46.24], [-9.85, -10.53, 45.99], [-3.2, -0.17, 45.87], [-9.78, -8.4, 44.23], [-5.48, -0.28, 44.23], [-7.5, -9.83, 44.23], [-3.78, -10.55, 44.23], [-3.2, -0.17, 42.58], [-9.85, -10.53, 42.47], [-7.7, -10.27, 42.2], [-12.01, -10.27, 42.2], [-8.0, -8.25, 41.81], [-5.55, -10.01, 41.93], [-5.62, -12.14, 40.17], [-5.72, -8.13, 40.17], [-7.9, -10.7, 40.17], [-11.63, -9.98, 40.17], [-5.55, -10.01, 38.41], [-8.0, -8.25, 38.52], [-12.0, -10.27, 38.14], [-7.7, -10.27, 38.14], [-9.85, -10.53, 37.87], [-3.2, -0.17, 37.75], [-9.78, -8.4, 36.15], [-5.49, -0.29, 36.14], [-7.53, -9.83, 36.13], [-3.78, -10.57, 36.13], [-3.08, -0.18, 34.42], [-9.86, -10.56, 34.38], [-7.79, -10.27, 34.07], [-12.11, -10.26, 34.07], [-8.05, -8.24, 33.72], [-5.57, -9.95, 33.84], [-5.85, -12.09, 32.2], [-5.71, -8.02, 32.29], [-7.94, -10.74, 32.13], [-11.63, -10.05, 32.14]], "largest_force_eV_per_A": 0.057}, "run_times": ["structure search with the learned potential PET-MAD and D3 (250 atoms): 758 s on 16 vCPUs (AMD EPYC).", "r²SCAN+rVV10 potentials and edges of a bulk crystal in our DFT code, 2 runs (20 atoms): 7 s each on 16 vCPUs (AMD EPYC).", "HSE06 band edges of a bulk crystal in our DFT code (20 atoms): 35 s on 16 vCPUs (AMD EPYC).", "HSE06 band edges of a bulk crystal in our DFT code (20 atoms): 8 s on 60 vCPUs (AMD EPYC).", "r²SCAN+rVV10 relaxation of a slab in our DFT code, 6 runs (100 to 250 atoms): 158 to 4,035 s each on 16 vCPUs (Intel Xeon).", "r²SCAN+rVV10 single point of a slab in our DFT code, 5 runs (100 to 250 atoms): 153 to 942 s each on 16 vCPUs (Intel Xeon)."]}